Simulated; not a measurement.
{"series": "Pairs of Cl on a site of O with a defect on a site of O in cuprite Cu2O, at the charge +1", "what_changes": "the partner", "about": "These values are gathered from the members' own records, and the series may have further members that aren't given here. A pair of members is compared in the methods that have both. The methods disagree on it if two put it in opposite orders, each by more than any stated margin, and it's otherwise too close to tell if one is within that margin. Signs are counted likewise. A percentage is null where the mean size is within the margin. Agreement between methods doesn't show that they're right.", "quantities": [{"quantity": "the relaxation volume with the Fermi level tied to the conduction band's edge, in Å³", "methods_and_checks": ["Plane-wave PAW DFT, from supercells' stresses, with each method on its own lattice. Against measurements, and as a share of their mean size, HSE06 missed the volumes of 12 dopants in Si, Ge, GaAs and diamond by 20% on average, the pressure shifts of 16 levels in Si, Ge, GaAs and InP by 19%, and the traceless dipoles of 6 defects in Si and diamond by 26%, with every clear sign right. Most of those levels' shifts are largely the band's own. No other host was checked, and so no oxide or nitride."], "members": [{"member": "Cl on a site of O", "HSE06": 19.6, "DD-r²SCAN": 14.3, "r²SCAN": 10.7}, {"member": "N on a site of O", "HSE06": 19.4, "DD-r²SCAN": 15.8, "HSEsol": 16.6}, {"member": "a vacancy of O", "HSE06": 6.2, "DD-r²SCAN": 3.6, "r²SCAN": 1.6, "HSEsol": 4.6}], "agreement": {"margin": 0.7, "all methods": {"on_each_member's_sign": {"agree": 3, "disagree": 0}, "on_each_pair's_order": {"agree": 2, "disagree": 0, "too_close_to_tell": 1}}, "DD-r²SCAN against HSE06": {"on_each_member's_sign": {"agree": 3, "disagree": 0}, "on_each_pair's_order": {"agree": 2, "disagree": 0, "too_close_to_tell": 1}, "mean_difference": -3.83, "mean_absolute_difference_as_percent_of_the_mean_size": 25.4, "mean_absolute_difference_in_changes_between_members_as_percent_of_their_mean_size": 20.1}, "r²SCAN against HSE06": {"on_each_member's_sign": {"agree": 2, "disagree": 0}, "on_each_pair's_order": {"agree": 1, "disagree": 0}, "mean_difference": -6.75, "mean_absolute_difference_as_percent_of_the_mean_size": 52.3, "mean_absolute_difference_in_changes_between_members_as_percent_of_their_mean_size": 32.1}, "HSEsol against HSE06": {"on_each_member's_sign": {"agree": 2, "disagree": 0}, "on_each_pair's_order": {"agree": 1, "disagree": 0}, "mean_difference": -2.2, "mean_absolute_difference_as_percent_of_the_mean_size": 17.2, "mean_absolute_difference_in_changes_between_members_as_percent_of_their_mean_size": 9.1}}}]}